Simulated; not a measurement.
{"series": "Defects on a site of O in monoclinic ZrO2, at the charge +1", "what_changes": "the guest", "about": "These values are gathered from the members' own records, and the series may have further members that aren't given here. A pair of members is compared in the methods that have both. The methods disagree on it if two put it in opposite orders, each by more than any stated margin, and it's otherwise too close to tell if one is within that margin. Signs are counted likewise. A percentage is null where the mean size is within the margin. Agreement between methods doesn't show that they're right.", "quantities": [{"quantity": "the relaxation volume with the Fermi level tied to the conduction band's edge, in Å³", "methods_and_checks": ["Plane-wave PAW DFT, from supercells' stresses, with each method on its own lattice. Against measurements, and as a share of their mean size, HSE06 missed the volumes of 12 dopants in Si, Ge, GaAs and diamond by 20% on average, the pressure shifts of 16 levels in Si, Ge, GaAs and InP by 19%, and the traceless dipoles of 6 defects in Si and diamond by 26%, with every clear sign right. Most of those levels' shifts are largely the band's own. No other host was checked, and so no oxide or nitride."], "members": [{"member": "As on a site of O", "HSE06": 12.6, "DD-r²SCAN": 16.0, "r²SCAN": 16.0}, {"member": "Cl on a site of O", "HSE06": 3.8, "DD-r²SCAN": 1.3, "r²SCAN": 1.7}, {"member": "F on a site of O", "HSE06": 0.0, "DD-r²SCAN": -0.2, "r²SCAN": -0.3, "HSEsol": 0.1}, {"member": "a vacancy of O", "HSE06": -1.7, "DD-r²SCAN": -1.4, "r²SCAN": -1.5}], "agreement": {"margin": 0.7, "all methods": {"on_each_member's_sign": {"agree": 3, "disagree": 0, "too_close_to_tell": 1}, "on_each_pair's_order": {"agree": 6, "disagree": 0}}, "DD-r²SCAN against HSE06": {"on_each_member's_sign": {"agree": 3, "disagree": 0, "too_close_to_tell": 1}, "on_each_pair's_order": {"agree": 6, "disagree": 0}, "mean_difference": 0.25, "mean_absolute_difference_as_percent_of_the_mean_size": 35.4, "mean_absolute_difference_in_changes_between_members_as_percent_of_their_mean_size": 39.0}, "r²SCAN against HSE06": {"on_each_member's_sign": {"agree": 3, "disagree": 0, "too_close_to_tell": 1}, "on_each_pair's_order": {"agree": 6, "disagree": 0}, "mean_difference": 0.3, "mean_absolute_difference_as_percent_of_the_mean_size": 33.1, "mean_absolute_difference_in_changes_between_members_as_percent_of_their_mean_size": 36.4}}}]}